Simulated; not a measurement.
{"series": "Adsorption of the hydrides of Ge, As, Se and Br on Si(100)-(2×1), with one F on each dimer atom", "what_changes": "the element", "about": "These values are gathered from the members' own records, and the series may have further members that aren't given here. A pair of members is compared in the methods that have both. The methods disagree on it if two put it in opposite orders, each by more than any stated margin, and it's otherwise too close to tell if one is within that margin. Signs are counted likewise. A percentage is null where the mean size is within the margin. Agreement between methods doesn't show that they're right.", "quantities": [{"quantity": "adsorption energy, in eV", "methods_and_checks": ["Plane-wave PAW DFT, with one adsorbate in a periodic slab's cell. A learned potential proposed the poses, r²SCAN+rVV10 relaxed the best, and the other functionals took its lowest structure, which they relaxed again on metals and left as it was elsewhere, so another form may be lower in them. Each value is for the lowest structure found in which the adsorbate stays whole, counted from the clean slab and the free adsorbate, and is negative for binding. A member that reacted in every start, or in effect in its lowest structure, is missing. Reactions weren't searched for and no barrier was calculated, so a member with no remark on a lower product may be only metastable too. Members can also differ in their cell, as each one's coverage shows, and unlike surfaces in their slab's thickness and in how fully they're ended."], "members": [{"member": "GeH4", "note": "0.8 per nm²; no bond to the surface; its class is unchecked against measurements", "r²SCAN+rVV10": -0.24, "rev-vdW-DF2": -0.2, "RPBE-D3": -0.17, "HSE06-D3": -0.28, "ωB97M-V": -0.28}, {"member": "AsH3", "note": "0.8 per nm²; no bond to the surface; its class is unchecked against measurements", "r²SCAN+rVV10": -0.28, "rev-vdW-DF2": -0.21, "RPBE-D3": -0.17, "HSE06-D3": -0.34, "ωB97M-V": -0.32}, {"member": "HBr", "note": "0.8 per nm²; no bond to the surface; its class is unchecked against measurements", "r²SCAN+rVV10": -0.22, "rev-vdW-DF2": -0.17, "RPBE-D3": -0.15, "HSE06-D3": -0.21, "ωB97M-V": -0.23}], "agreement": {"margin": 0.05, "all methods": {"on_each_member's_sign": {"agree": 3, "disagree": 0}, "on_each_pair's_order": {"agree": 0, "disagree": 0, "too_close_to_tell": 3}}, "rev-vdW-DF2 against r²SCAN+rVV10": {"on_each_member's_sign": {"agree": 3, "disagree": 0}, "on_each_pair's_order": {"agree": 0, "disagree": 0, "too_close_to_tell": 3}, "mean_difference": 0.0533, "mean_absolute_difference_as_percent_of_the_mean_size": 21.6, "mean_absolute_difference_in_changes_between_members_as_percent_of_their_mean_size": null}, "RPBE-D3 against r²SCAN+rVV10": {"on_each_member's_sign": {"agree": 3, "disagree": 0}, "on_each_pair's_order": {"agree": 0, "disagree": 0, "too_close_to_tell": 3}, "mean_difference": 0.0833, "mean_absolute_difference_as_percent_of_the_mean_size": 33.8, "mean_absolute_difference_in_changes_between_members_as_percent_of_their_mean_size": null}, "HSE06-D3 against r²SCAN+rVV10": {"on_each_member's_sign": {"agree": 3, "disagree": 0}, "on_each_pair's_order": {"agree": 1, "disagree": 0, "too_close_to_tell": 2}, "mean_difference": -0.03, "mean_absolute_difference_as_percent_of_the_mean_size": 14.9, "mean_absolute_difference_in_changes_between_members_as_percent_of_their_mean_size": null}, "ωB97M-V against r²SCAN+rVV10": {"on_each_member's_sign": {"agree": 3, "disagree": 0}, "on_each_pair's_order": {"agree": 1, "disagree": 0, "too_close_to_tell": 2}, "mean_difference": -0.03, "mean_absolute_difference_as_percent_of_the_mean_size": 12.2, "mean_absolute_difference_in_changes_between_members_as_percent_of_their_mean_size": null}}}]}